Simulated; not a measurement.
{"material": "P6₃/mmc Zr(0001) on P-4m2 InGaP₂(112) [zincblende (110)]", "family": "metals on semiconductors and insulators", "design": {"substrate": "InGaP2", "film": "Zr", "fit": 1}, "method": "One abrupt interface between two stoichiometric slabs in vacuum, at 0 K, with the film strained to the substrate. Indices are on the axes of each space group's standard setting. Each crystal was relaxed beforehand in r²SCAN+rVV10 in VASP. The learned potential PET-MAD ranked its faces and endings, and with D3 chose the arrangement, and but for magnetic metals and some other magnets set the film's thinning and inner displacements and each slab's far face, which DFT holds as they are. r²SCAN+rVV10 in our DFT code (PAW, 480 eV, dipole correction) relaxed up to 6 Å on each side of the interface, and the same atoms of each slab alone, for up to three pairs of endings. The values are those of the pair with the highest work of separation less the cost of its two cuts, which is the potential's less what the bare slabs gain in DFT. Band edges are those of the unstrained bulk crystals in HSE06, plus any spin–orbit shift from r²SCAN in VASP, lined up by the atoms' potentials in each slab's middle, and followed to the interface along any field there.", "check_against_measurements": {"summary": "The barriers were compared with published measurements on 249 pairs, whatever face was measured and with a pair's two barriers related by its measured gap, and were 0.45 eV off for electrons and 0.53 for holes (root mean square), with the largest misses on wide gaps. Their differences between two substrates under one metal beat predicting none, though for electrons only narrowly without the gaps of over 5 eV, but those between two metals on one substrate didn't: they were 0.44 eV off against 0.38, though 70% of those measured at 0.2 eV or more had the right sign. The works were compared with those of 62 pairs, mostly from liquid drops on ceramics or glass and then raised by 28% (the median by which the solid metals' calculated surface energies exceed their liquids' measured surface tensions), and were 0.76 J/m² too high on average, most of all on nitrides, SiC and diamond, and their differences were worse than predicting none (1.04 against 0.54 J/m²). The dipole is unchecked. Where two metals' barriers were calculated to differ by 0.65 eV or more, the measured difference was typically a third of that, so a ranking of metals is the calculation's, and may not hold in real contacts. The 25 electron barriers that were calculated at 0.6 eV or less, with 1.5 eV or more for holes, were 0.5 eV too low on average. About a fifth of the library was added after this comparison: most of its magnets, ordered alloys and semimetals, every crystal of over 24 atoms, and those with Pr, Nd or a noble gas. Eleven electron barriers with those metals, seven of them Cr's, were then 0.77 eV off, or 0.43 without Cr on BN, which was 2.2 eV too low. Three more were stopped unfinished.", "properties": {"electron barrier": {"bar": "missed, with an error in a change of substrate of 0.63 eV, against a bar of 0.40 and 1.31 for predicting no change", "least_change_taken_as_resolved": "0.65 eV"}, "hole barrier": {"bar": "missed, with an error in a change of substrate of 0.80 eV, against a bar of 0.40 and 1.71 for predicting no change", "least_change_taken_as_resolved": "0.8 eV"}}, "failed": {"a barrier's change between two metals on one substrate": "an error of 0.44 eV, against a bar of 0.40 and 0.38 for predicting no change", "work of separation": "an error in a change of 1.04 J/m², against a bar of 0.45 and 0.54 for predicting no change"}}, "known_limit": "Against measurements of liquid metals on crystals with a gap, this method's works of separation did worse than predicting no change. They are those of ideal, clean faces, and can be many times the measured ones, above all on diamond, SiC and nitrides.", "warnings": ["InGaP₂ is a small ordered cell, which stands for a crystal whose mixed atoms are usually disordered. Its gap and band edges may differ from a random one's by a few tenths of an eV.", "Nothing tests how far the two crystals would react in time, or whether this interface could be grown. Other faces, endings or oxygen contents can give very different values."], "caution": "Some of these results are doubtful; see the notes after them.", "substrate": {"formula": "InGaP2", "space_group": "P-4m2", "lattice_lengths_A": [3.985, 3.985, 5.709], "face": "(112)", "cells_in_the_ending": 1, "outer_planes_before_relaxing": "InGaP₂, InGaP₂ at 2.1 Å", "on_the_relaxed_bare_face": "each element's outermost atom lies at a depth of 0.0 Å for P, 0.7 Å for In and 0.8 Å for Ga", "hse06_gap_eV": 1.78, "r2scan_rvv10_gap_without_spin_orbit_coupling_eV": 1.39, "spin_orbit_coupling_included": true, "bare_ionisation_energy_eV": 5.57, "bare_electron_affinity_eV": 3.79}, "film": {"formula": "Zr", "space_group": "P6_3/mmc", "lattice_lengths_A": [3.236, 3.236, 5.14], "face": "(0001)", "cells_in_the_ending": 1, "outer_planes_before_relaxing": "Zr, Zr at 2.6 Å", "note": "The lattice lengths are the unstrained crystal's, and the bare levels the strained film's.", "bare_work_function_eV": 4.39}, "fit": "10 cells of Zr(0001) on 2 of InGaP₂(112), with [1-100] along [1-10], in 90.4 Å² and 138 atoms; the film is strained by +0.5% and −0.9% in the plane and +0.1% along its normal", "values": {"electron_barrier_eV": 0.61, "hole_barrier_eV": 1.17, "work_of_separation_J_per_m2": 2.85, "shortest_distance_across_A": 2.62, "interface_dipole_eV": -0.0}, "standard_errors": {}, "definitions": {"electron_barrier_eV": "The substrate's conduction edge less the Fermi level.", "hole_barrier_eV": "The Fermi level less the substrate's valence edge.", "work_of_separation_J_per_m2": "The energy to part the interface into two relaxed slabs, with the film still strained.", "shortest_distance_across_A": "The shortest distance between an atom of the substrate and one of the film.", "interface_dipole_eV": "How far joining raises the film's levels against the substrate's, from where a common vacuum level puts them."}, "search": ["the learned potential PET-MAD, with D3's dispersion, relaxed 32 placings, and has a work of separation of 2.84 J/m² for this one", "InGaP₂ ends, before relaxing and in one cell of its face, in InGaP₂, InGaP₂ at 2.1 Å", "Zr ends, before relaxing and in one cell of its face, in Zr, Zr at 2.6 Å", "InGaP₂'s indices are on its ordered cell's axes, and its (112) is the (110) face of its parent zincblende"], "other_endings": [], "bonding": "shortest distance across 2.62 Å (Zr–P, the film's atom first); contacts within 1.17 times their covalent radii and 0.7 Å of both atoms' shortest: Zr–P 15.5 per nm² at 2.62–3.07 Å, Zr–Ga 7.7 per nm² at 2.71–3.41 Å, Zr–In 6.6 per nm² at 2.86–3.26 Å", "structure": {"cell_A": [[5.635, 0.0, 0.0], [0.0, 16.044, 0.0], [0.0, 0.0, 46.08]], "symbols": "P In Ga P P In Ga P P In Ga P P In Ga P P In Ga P P In Ga P P In Ga P P In Ga P P In Ga P P In Ga P P In Ga P P In Ga P P In Ga P P In Ga P P In Ga P P In Ga P P In Ga P P In Ga P P In Ga P P In Ga P P In Ga P P In Ga P Zr Zr Zr Zr Zr Zr Zr Zr Zr Zr Zr Zr Zr Zr Zr Zr Zr Zr Zr Zr Zr Zr Zr Zr Zr Zr Zr Zr Zr Zr Zr Zr Zr Zr Zr Zr Zr Zr Zr Zr Zr Zr Zr Zr Zr Zr Zr Zr Zr Zr", "substrate_atoms": 88, "positions_from_the_learned_potential_A": [[4.18, 1.66, 6.66], [5.26, 3.82, 7.32], [5.23, 7.75, 7.39], [3.95, 5.89, 6.82], [1.4, 7.71, 8.88], [2.82, 1.78, 8.84], [2.81, 5.79, 8.91], [1.41, 3.87, 9.06], [4.22, 5.73, 10.86], [5.62, 7.84, 10.99], [5.62, 3.8, 10.98], [4.18, 1.89, 11.01], [1.41, 3.74, 12.88], [2.82, 5.83, 12.96], [2.82, 1.82, 12.96], [1.41, 7.92, 13.05], [4.23, 1.76, 14.88], [-0.0, 3.85, 14.97], [-0.0, 7.86, 14.97], [4.23, 5.95, 15.05], [1.41, 7.8, 16.89], [2.82, 1.87, 16.97], [2.82, 5.89, 16.97], [1.41, 3.97, 17.06], [4.23, 5.83, 18.89], [-0.0, 7.92, 18.98], [-0.0, 3.91, 18.98], [4.23, 1.99, 19.06], [1.41, 3.85, 20.9], [2.82, 5.94, 20.98], [2.82, 1.93, 20.98], [1.41, 0.01, 21.07], [4.2, 1.85, 22.89], [5.57, 3.95, 22.91], [5.6, 7.94, 22.92], [4.18, 6.04, 23.1], [1.32, 7.85, 24.84], [2.73, 1.98, 24.92], [2.71, 5.92, 24.96], [1.27, 4.04, 25.02], [3.75, 5.7, 27.13], [0.15, 0.24, 26.98], [0.07, 3.99, 27.06], [3.84, 2.22, 27.21], [4.18, 9.68, 6.66], [5.26, 11.84, 7.32], [5.23, 15.77, 7.39], [3.95, 13.91, 6.82], [1.4, 15.73, 8.88], [2.82, 9.8, 8.84], [2.81, 13.81, 8.91], [1.41, 11.9, 9.06], [4.22, 13.75, 10.86], [5.62, 15.86, 10.99], [5.62, 11.82, 10.98], [4.18, 9.91, 11.01], [1.41, 11.76, 12.88], [2.82, 13.86, 12.96], [2.82, 9.84, 12.96], [1.41, 15.95, 13.05], [4.23, 9.78, 14.88], [-0.0, 11.88, 14.97], [-0.0, 15.89, 14.97], [4.23, 13.97, 15.05], [1.41, 15.83, 16.89], [2.82, 9.9, 16.97], [2.82, 13.91, 16.97], [1.41, 11.99, 17.06], [4.23, 13.85, 18.89], [-0.0, 15.94, 18.98], [-0.0, 11.93, 18.98], [4.23, 10.01, 19.06], [1.41, 11.87, 20.9], [2.82, 13.96, 20.98], [2.82, 9.95, 20.98], [1.41, 8.03, 21.07], [4.25, 9.87, 22.93], [0.04, 11.97, 23.03], [5.61, 15.99, 22.91], [4.26, 14.08, 23.11], [1.34, 15.91, 24.82], [2.94, 9.82, 25.09], [2.93, 14.12, 25.08], [1.72, 12.07, 24.98], [3.75, 14.3, 27.37], [0.14, 7.58, 27.01], [1.48, 12.17, 27.26], [3.83, 9.59, 27.5], [2.5, 0.74, 39.42], [1.54, 15.18, 36.99], [2.5, 0.74, 34.38], [1.55, 15.27, 31.85], [2.61, 0.6, 29.02], [2.5, 3.95, 39.42], [1.54, 2.35, 36.99], [2.5, 3.95, 34.38], [1.64, 2.36, 31.68], [2.6, 3.95, 28.92], [5.32, 2.35, 39.42], [4.35, 0.74, 36.99], [5.32, 2.35, 34.38], [4.33, 0.72, 31.78], [5.46, 2.24, 29.29], [2.5, 7.16, 39.42], [1.54, 5.56, 36.99], [2.5, 7.16, 34.38], [1.63, 5.53, 31.67], [2.62, 7.3, 29.04], [5.32, 5.56, 39.42], [4.35, 3.95, 36.99], [5.32, 5.56, 34.38], [4.38, 3.93, 31.74], [5.41, 5.65, 29.31], [2.5, 10.37, 39.42], [1.54, 8.77, 36.99], [2.5, 10.37, 34.38], [1.59, 8.68, 31.86], [2.24, 10.45, 29.41], [5.32, 8.77, 39.42], [4.35, 7.16, 36.99], [5.32, 8.77, 34.38], [4.34, 7.14, 31.83], [5.34, 8.89, 29.54], [2.5, 13.58, 39.42], [1.54, 11.97, 36.99], [2.5, 13.58, 34.38], [1.34, 11.95, 31.89], [2.3, 13.52, 29.48], [5.32, 11.97, 39.42], [4.35, 10.37, 36.99], [5.32, 11.98, 34.38], [4.28, 10.45, 31.81], [4.79, 11.95, 28.75], [5.32, 15.18, 39.42], [4.35, 13.58, 36.99], [5.32, 15.18, 34.38], [4.33, 13.52, 31.84], [5.3, 14.98, 29.46]], "relaxed_positions_A": [[4.18, 1.66, 6.66], [5.26, 3.82, 7.32], [5.23, 7.75, 7.39], [3.95, 5.89, 6.82], [1.4, 7.71, 8.88], [2.82, 1.78, 8.84], [2.81, 5.79, 8.91], [1.41, 3.87, 9.06], [4.22, 5.73, 10.86], [5.62, 7.84, 10.99], [5.62, 3.8, 10.98], [4.18, 1.89, 11.01], [1.41, 3.74, 12.88], [2.82, 5.83, 12.96], [2.82, 1.82, 12.96], [1.41, 7.92, 13.05], [4.23, 1.76, 14.88], [0.0, 3.85, 14.97], [0.0, 7.86, 14.97], [4.23, 5.95, 15.05], [1.41, 7.8, 16.89], [2.82, 1.87, 16.97], [2.82, 5.89, 16.97], [1.41, 3.97, 17.06], [4.23, 5.83, 18.89], [0.0, 7.92, 18.98], [0.0, 3.91, 18.98], [4.23, 1.99, 19.06], [1.41, 3.85, 20.9], [2.82, 5.94, 20.98], [2.82, 1.93, 20.98], [1.41, 0.01, 21.07], [4.2, 1.85, 22.89], [5.57, 3.96, 22.92], [5.59, 7.95, 22.93], [4.18, 6.04, 23.09], [1.32, 7.85, 24.84], [2.73, 1.98, 24.93], [2.71, 5.93, 24.98], [1.28, 4.04, 25.01], [3.72, 5.7, 27.14], [0.14, 0.31, 26.97], [0.04, 3.99, 27.04], [3.81, 2.23, 27.21], [4.18, 9.68, 6.66], [5.26, 11.84, 7.32], [5.23, 15.77, 7.39], [3.95, 13.91, 6.82], [1.4, 15.73, 8.88], [2.82, 9.8, 8.84], [2.81, 13.81, 8.91], [1.41, 11.9, 9.06], [4.22, 13.75, 10.86], [5.62, 15.86, 10.99], [5.62, 11.82, 10.98], [4.18, 9.91, 11.01], [1.41, 11.76, 12.88], [2.82, 13.86, 12.96], [2.82, 9.84, 12.96], [1.41, 15.95, 13.05], [4.23, 9.78, 14.88], [0.0, 11.88, 14.97], [0.0, 15.89, 14.97], [4.23, 13.97, 15.05], [1.41, 15.83, 16.89], [2.82, 9.9, 16.97], [2.82, 13.91, 16.97], [1.41, 11.99, 17.06], [4.23, 13.85, 18.89], [0.0, 15.94, 18.98], [0.0, 11.93, 18.98], [4.23, 10.01, 19.06], [1.41, 11.87, 20.9], [2.82, 13.96, 20.98], [2.82, 9.95, 20.98], [1.41, 8.03, 21.07], [4.24, 9.88, 22.94], [0.05, 11.97, 23.07], [5.6, 15.99, 22.92], [4.26, 14.07, 23.11], [1.33, 15.92, 24.83], [2.92, 9.83, 25.11], [2.92, 14.13, 25.1], [1.7, 12.08, 25.05], [3.79, 14.34, 27.4], [0.13, 7.55, 27.0], [1.57, 12.13, 27.36], [3.83, 9.55, 27.51], [2.51, 0.75, 39.41], [1.55, 15.19, 36.98], [2.51, 0.75, 34.37], [1.55, 15.31, 31.85], [2.6, 0.59, 29.07], [2.51, 3.95, 39.41], [1.55, 2.35, 36.98], [2.51, 3.96, 34.37], [1.67, 2.37, 31.65], [2.57, 3.96, 28.97], [5.33, 2.35, 39.41], [4.36, 0.75, 36.98], [5.33, 2.35, 34.37], [4.35, 0.72, 31.75], [5.44, 2.25, 29.29], [2.51, 7.16, 39.41], [1.55, 5.56, 36.98], [2.51, 7.16, 34.37], [1.66, 5.53, 31.63], [2.6, 7.32, 29.09], [5.33, 5.56, 39.41], [4.36, 3.95, 36.98], [5.33, 5.56, 34.37], [4.41, 3.94, 31.74], [5.39, 5.65, 29.3], [2.51, 10.37, 39.41], [1.55, 8.77, 36.98], [2.51, 10.37, 34.37], [1.59, 8.67, 31.88], [2.27, 10.43, 29.47], [5.33, 8.77, 39.41], [4.36, 7.16, 36.98], [5.33, 8.77, 34.37], [4.35, 7.14, 31.8], [5.4, 8.92, 29.51], [2.51, 13.58, 39.41], [1.55, 11.98, 36.98], [2.51, 13.58, 34.37], [1.33, 11.95, 31.88], [2.36, 13.53, 29.54], [5.33, 11.98, 39.41], [4.36, 10.37, 36.98], [5.33, 11.98, 34.37], [4.28, 10.47, 31.78], [4.75, 11.95, 28.56], [5.33, 15.18, 39.41], [4.36, 13.58, 36.98], [5.33, 15.19, 34.37], [4.36, 13.54, 31.84], [5.4, 14.96, 29.43]], "largest_force_eV_per_A": 0.058}, "notes_on_the_results": {"warnings": ["The joined cell has rearranged, moving an atom of Ga in InGaP₂ by 1.6 Å, and another search could end elsewhere.", "The crystals have begun to react or mix, and the values include that. These atoms have lost at least half of their shortest bonds to their own crystal, and are bonded to the other: 1 Ga of InGaP₂ (from P to Zr)."]}, "run_times": ["structure search with the learned potential PET-MAD and D3 (138 atoms): 240 s on 16 vCPUs (Intel Xeon).", "r²SCAN+rVV10 potentials and edges of a bulk crystal in our DFT code (4 atoms): 5 s on 16 vCPUs (AMD EPYC).", "HSE06 band edges of a bulk crystal in our DFT code (4 atoms): 8 s on 16 vCPUs (AMD EPYC).", "r²SCAN+rVV10 relaxation of a slab in our DFT code, 3 runs (50 to 138 atoms): 125 to 475 s each on 16 vCPUs (Intel Xeon).", "r²SCAN+rVV10 single point of a slab in our DFT code, 3 runs (50 to 138 atoms): 95 to 228 s each on 16 vCPUs (Intel Xeon)."]}